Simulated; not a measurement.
{"formula": "Cs6VAs4", "space_group": "P6_3mc", "property": "orbital make-up of the electronic states", "method": {"name": "r²SCAN+rVV10, with Löwdin's projections of the states", "program": "our DFT code", "known_error": "In our tests on 61 crystals, our DFT code and VASP agreed within 0.05 eV on a centre and 1 point on a share nine times in ten, but another choice of orbitals often changes a share by 10 to 60% of itself, and typically moves a centre by 0.1 eV, or by 0.3 for an early metal's d and 0.7 for a metal's p."}, "notes": ["Our DFT code projects the states on free atoms' orbitals, made orthogonal by Löwdin's method, and our own script averages over energy, so counts and shares are approximate.", "A shell's centre is the mean energy of the middle 80% of its filled states, over all its element's atoms, and its marks are the means around their 10% and 90% points. Its count includes its share of the bonds, so a formally empty shell has one too.", "Energies are from the Fermi level, and states are counted down to −17 eV. A shell may have gaps between its marks, so its centre is a mean and needn't be a level. Weight in a distant band can pull a mark far out, and the centre too.", "Densities of states are of both spins, and are converged to about 5%, except beside narrow peaks and in dips. Those at the Fermi level are averaged over about 0.1 eV, so beside a steep edge they take in its tail.", "The empty d shell of Cs isn't projected on, though those of Ca, Sr and Ba are. So the other atoms' figures take in part of that weight, and can read up to about a fifth higher than they would beside one of those three.", "The rest of the states lies in shells that aren't named, such as most elements' outer s, or in no orbital, as between the atoms. Most metals' empty p shells aren't projected on, so their neighbours' counts and shares take in part of that weight.", "These states are calculated without spin–orbit coupling, which would split Cs 5p."], "caution": "The crystal's structure or ground state is in some doubt; see the notes after the results.", "values": {"filled_shells": {"Cs 5p": {"electrons_per_atom": 5.9, "centre_eV": -9.59, "lower_mark_eV": -10.3, "upper_mark_eV": -8.9}, "V 3d": {"electrons_per_atom": 3.8, "centre_eV": -1.45, "lower_mark_eV": -3.1, "upper_mark_eV": -1.2}, "As 4s": {"electrons_per_atom": 1.8, "centre_eV": -9.4, "lower_mark_eV": -10.6, "upper_mark_eV": -8.7}, "As 4p": {"electrons_per_atom": 4.3, "centre_eV": -1.2, "lower_mark_eV": -2.1, "upper_mark_eV": -0.2}}, "states_at_the_fermi_level_per_eV_per_atom": 0.65, "mean_states_per_eV_per_atom_in_ranges_from_the_fermi_level": {"−1.5 to 0 eV": 0.93, "−0.3 to 0 eV": 0.93, "0 to 0.3 eV": 0.29, "0 to 1.5 eV": 0.3}, "shares_at_the_fermi_level_percent": {"As 4p": 88, "V 3d": 1, "the rest": 11}, "states_at_the_fermi_level_per_eV_per_atom_of_its_element": {"V 3d": 0.047, "As 4s": 0.001, "As 4p": 1.57}}, "structure": {"cell": {"a": 10.821, "c": 8.859}, "sites": [["Cs", "6c", 0.1437, 0.8563, 0], ["Cs", "6c", 0.4637, 0.5363, 0.3108], ["V", "2b", "1/3", "2/3", 0.71], ["As", "2b", "1/3", "2/3", 0.9749], ["As", "6c", 0.2132, 0.7868, 0.6254]], "relaxed_in": "r²SCAN+rVV10", "starting_structure": "a guess, made by putting other elements into another crystal's structure, and relaxing or resizing it with learned potentials"}, "ground_state": {"method": "r²SCAN+rVV10", "program": "our DFT code", "energy_above_hull_meV_per_atom": 13, "magnetic_order": "antiferromagnetic", "kind_of_order_is_decided_in_this_method": false}, "notes_on_the_results": {"notes": ["Within 1.5 eV of the Fermi level the density of states, per eV and atom and averaged over about 0.1 eV, is highest (2.88) at −1.35 eV. It stays above half of that from −1.68 to −1.18 eV, which reaches beyond those 1.5 eV. Unaveraged, it is under 0.002, as in a gap or a very light band, from about +0.33 to +0.78 eV.", "The remaining notes are on the crystal's structure and ground state.", "The magnetic order is undecided, since the lowest states are too close to rank with confidence. DFT often gives a metal weak moments that the real one lacks, so this one's may not be real.", "The ground state's Fermi level lies about 0.3 eV below a gap of about 0.5 eV, with 4 holes between them for every 44 atoms."]}, "run_times": {"this_property": ["Our DFT code, r²SCAN+rVV10 single point with density of states (44 atoms, 48 k-points, 192-point k-mesh for the density of states, spin-polarised): 1.9 h on 16 vCPUs (Intel Xeon)."]}}